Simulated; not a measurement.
{"series": "Thermal ALD on Mo₅Si₃(110) from Mo(N(CH3)2)4", "what_changes": "the co-reactant", "about": "These values are gathered from the members' own records, and the series may have further members that aren't given here. A pair of members is compared in the methods that have both. The methods disagree on it if two put it in opposite orders, each by more than any stated margin, and it's otherwise too close to tell if one is within that margin. Signs are counted likewise. A percentage is null where the mean size is within the margin. Agreement between methods doesn't show that they're right.", "quantities": [{"quantity": "the width of the film's window of self-limited growth up to 400 °C, in K (25 for each temperature in it)", "methods_and_checks": ["Our own mean-field simulations of thermal ALD on one face of the film, every 25 °C from 50 to 650 °C, with rate constants from plane-wave DFT: rev-vdW-DF2's structures and vibrations, and each functional's single points. Doses are 10 Pa of the precursor for 2 s and 100 Pa of each co-reactant for 10 s. optB88-vdW is close kin to rev-vdW-DF2, and RPBE has no dispersion, which can give a molecule a false barrier to landing. The model has only the film's own surface and buries free carbon only where a quantity says so, so it can miss the decomposition that ends a real window. It assumes that by-products never return, so that an uphill cycle can run, that a dose of Si or B limits itself, and that just one layer of a compound film can react in a cycle, and mixes freely. It also assumes that H and a co-reactant's own species don't crowd the precursor's, though in DFT's layers they do. Many windows rest on that, so a note gives rev-vdW-DF2's value with shared crowding where it differs. Each cycle has its own list of steps, whose choice can change a carbon-bearing precursor's growth hundreds of times, and decide whether there is any. A full layer can jam, since a step's products need their whole size in it, which can give a false lack of growth. Growth can be very sensitive to those sizes: making one residue 7% smaller cut one cycle's a hundredfold, and giving fragments that differ only in H their own sizes, in place of one, moved some onsets by over 200 K, in several functionals alike. Growth counts as the film's where it's near its composition, the precursor doesn't go on depositing with its residues, and no one foreign solid stays favoured, with over one atom a nm² of its foreign elements on the face, through all the doses (in unlimited growth, the precursor's) of the last cycle, or of most of the last ones where they swing. One usually is after some dose, so a real film may be impure. Growth doesn't count as self-limited where a longer dose of the precursor, or of a co-reactant with Al or Zn, was found to raise the deposit steeply, to several layers. All four functionals put every checked deposition from a halide, a carbonyl or RuO4 too far uphill, by about half of its enthalpy's mean size, so a lack of growth, or etching, may be false even where they agree. This model missed our pass mark against published processes (70% of each outcome right, and temperatures within 50 K, better than guessing their median and 75% in order). So did an earlier version, whose cases guided its changes. It ran at its own doses, on flat faces, and is fitted to no case, but wasn't built blind to any. Growth counted, self-limited or not, at any temperature that the paper tried, unless one foreign solid stayed favoured. The figures are rev-vdW-DF2's. Its new cases are too few for a pass. Of 6 processes that grew the metal, it grew it in 3, but all of those are just old cases with one more dose. In 6 that grew an oxide or a nitride, it grew no metal, but nothing else either. For 7 precursors, its temperatures of decomposition were a mean 219 K from the published ones (42% of the absolute temperature; +162 K with its sign), or 120 K (23%; +40 K) if their carbon can become graphite, against 85 K for guessing their median. Many of the published ones are only upper bounds, and one is disputed. On the old cases, which are no test of the changes, it grew the metal in 19 of the 24 that did (RPBE in 4, and rev-vdW-DF2 in 2 if every adsorbate crowds every other), and wrongly in 3 of the 11 that didn't. It was off by 78 K (16%; +58 K) in 18 lowest reported temperatures of growth, against 47 K for guessing, and by 267 K (50%; +255 K) in 8 of decomposition, or 126 K (24%; +37 K) with graphite, against 86 K. Temperatures outside 50 to 650 °C count as those ends, and without graphite 9 of the 15 precursors didn't decompose below 650 °C. Most of the processes that grew the metal burn the ligands of Ru, Rh or Ir, and none confirms the model's growth from a chloride, or of a silicide or an aluminide. The model also missed our pass mark on published processes for Co, Cu, Ni, Pt, W and four nitrides, with no silicide or aluminide among them. They were listed beforehand, but the model was then changed after runs on closely related cycles, and a few weren't calculated. In rev-vdW-DF2 it grew the metal in 13 of 15 that did (7 if every adsorbate crowds every other, and 4 in RPBE), though two of those were only a Cu precursor's own decomposition. The count stayed at 13 until more of nitrogen's steps were added, which made it 14, but that came after these results had been seen, so the gain is no test. It grew the metal in just 2 of 12 more that had been set aside as poorer tests. It grew a conducting nitride in 2 of 10 that did, and only from 450 °C. Of 28 that gave an oxide, another nitride or nothing, it wrongly grew the conductor in 11 (4 with that crowding), and nothing in 14. With O₂ or O₃ as the only co-reactant, all 12 processes of Co, Cu, Ni and W really gave oxides, but it gave the metal in 7. It was off by a mean 122 K (23% of the absolute temperature; +89 K with its sign) in 11 lowest reported temperatures of growth, most of all on the nitrides, against 79 K for guessing their median. In 11 temperatures of decomposition, many only bounds and none on Cu or Ni, it was off by 264 K (51%; +264 K), or 135 K (26%; +84 K) with graphite, against 66 K. Those figures count as 650 °C the 2 that didn't grow below that, and the 7 that didn't decompose (1 with graphite)."], "members": [{"member": "Si2Cl6 and then H2", "note": "Any metal from the precursor by itself grows at this compound face's rates, though it would soon cover the face, so such growth may be false. The precursor's carbon has no sink in the model's main runs, so any that stays shuts the face, and limits the growth by assumption. A lack of deposition by the precursor alone, or a window's upper end, is therefore no sign that it's stable. In the other limit, if its carbon can also become graphite with no barrier, which may be too easy, the precursor alone first goes on depositing at 200 °C in rev-vdW-DF2. Only bare C atoms and chains become graphite, so any other fragments can jam the face, and delay that by over 100 K.", "rev-vdW-DF2": 0.0, "r²SCAN+rVV10": 0.0, "optB88-vdW": 0.0, "RPBE": 0.0}, {"member": "Si2H6", "note": "Any metal from the precursor by itself grows at this compound face's rates, though it would soon cover the face, so such growth may be false. The precursor's carbon has no sink in the model's main runs, so any that stays shuts the face, and limits the growth by assumption. A lack of deposition by the precursor alone, or a window's upper end, is therefore no sign that it's stable. In the other limit, if its carbon can also become graphite with no barrier, which may be too easy, the precursor alone first goes on depositing at 200 °C in rev-vdW-DF2. Only bare C atoms and chains become graphite, so any other fragments can jam the face, and delay that by over 100 K.", "rev-vdW-DF2": 0.0, "r²SCAN+rVV10": 0.0, "optB88-vdW": 0.0, "RPBE": 0.0}, {"member": "Si3H8", "note": "Any metal from the precursor by itself grows at this compound face's rates, though it would soon cover the face, so such growth may be false. The precursor's carbon has no sink in the model's main runs, so any that stays shuts the face, and limits the growth by assumption. A lack of deposition by the precursor alone, or a window's upper end, is therefore no sign that it's stable. In the other limit, if its carbon can also become graphite with no barrier, which may be too easy, the precursor alone first goes on depositing at 200 °C in rev-vdW-DF2. Only bare C atoms and chains become graphite, so any other fragments can jam the face, and delay that by over 100 K.", "rev-vdW-DF2": 0.0, "r²SCAN+rVV10": 0.0, "optB88-vdW": 0.0, "RPBE": 0.0}, {"member": "SiCl4 and then H2", "note": "Any metal from the precursor by itself grows at this compound face's rates, though it would soon cover the face, so such growth may be false. The precursor's carbon has no sink in the model's main runs, so any that stays shuts the face, and limits the growth by assumption. A lack of deposition by the precursor alone, or a window's upper end, is therefore no sign that it's stable. In the other limit, if its carbon can also become graphite with no barrier, which may be too easy, the precursor alone first goes on depositing at 200 °C in rev-vdW-DF2. Only bare C atoms and chains become graphite, so any other fragments can jam the face, and delay that by over 100 K.", "rev-vdW-DF2": 0.0, "r²SCAN+rVV10": 0.0, "optB88-vdW": 0.0, "RPBE": 0.0}, {"member": "SiH2Cl2", "note": "Any metal from the precursor by itself grows at this compound face's rates, though it would soon cover the face, so such growth may be false. The precursor's carbon has no sink in the model's main runs, so any that stays shuts the face, and limits the growth by assumption. A lack of deposition by the precursor alone, or a window's upper end, is therefore no sign that it's stable. In the other limit, if its carbon can also become graphite with no barrier, which may be too easy, the precursor alone first goes on depositing at 200 °C in rev-vdW-DF2. Only bare C atoms and chains become graphite, so any other fragments can jam the face, and delay that by over 100 K. In rev-vdW-DF2 at 325 to 350 °C a dose converts or removes nearly all of the main solid in the one layer within reach, so with a deeper reach it might go on.", "rev-vdW-DF2": 0.0, "r²SCAN+rVV10": 0.0, "optB88-vdW": 0.0, "RPBE": 0.0}, {"member": "SiH2I2", "note": "Any metal from the precursor by itself grows at this compound face's rates, though it would soon cover the face, so such growth may be false. The precursor's carbon has no sink in the model's main runs, so any that stays shuts the face, and limits the growth by assumption. A lack of deposition by the precursor alone, or a window's upper end, is therefore no sign that it's stable. In the other limit, if its carbon can also become graphite with no barrier, which may be too easy, the precursor alone first goes on depositing at 200 °C in rev-vdW-DF2. Only bare C atoms and chains become graphite, so any other fragments can jam the face, and delay that by over 100 K. ", "rev-vdW-DF2": 0.0, "r²SCAN+rVV10": 0.0, "optB88-vdW": 0.0, "RPBE": 0.0}, {"member": "SiH3CH3", "note": "Any metal from the precursor by itself grows at this compound face's rates, though it would soon cover the face, so such growth may be false. The precursor's carbon has no sink in the model's main runs, so any that stays shuts the face, and limits the growth by assumption. A lack of deposition by the precursor alone, or a window's upper end, is therefore no sign that it's stable. In the other limit, if its carbon can also become graphite with no barrier, which may be too easy, the precursor alone first goes on depositing at 200 °C in rev-vdW-DF2. Only bare C atoms and chains become graphite, so any other fragments can jam the face, and delay that by over 100 K.", "rev-vdW-DF2": 0.0, "r²SCAN+rVV10": 0.0, "optB88-vdW": 0.0, "RPBE": 0.0}, {"member": "SiH3Cl", "note": "Any metal from the precursor by itself grows at this compound face's rates, though it would soon cover the face, so such growth may be false. The precursor's carbon has no sink in the model's main runs, so any that stays shuts the face, and limits the growth by assumption. A lack of deposition by the precursor alone, or a window's upper end, is therefore no sign that it's stable. In the other limit, if its carbon can also become graphite with no barrier, which may be too easy, the precursor alone first goes on depositing at 200 °C in rev-vdW-DF2. Only bare C atoms and chains become graphite, so any other fragments can jam the face, and delay that by over 100 K. In rev-vdW-DF2 at 300 °C a dose converts or removes nearly all of the main solid in the one layer within reach, so with a deeper reach it might go on.", "rev-vdW-DF2": 0.0, "r²SCAN+rVV10": 0.0, "optB88-vdW": 0.0, "RPBE": 0.0}, {"member": "SiH3N(CH3)2", "note": "Any metal from the precursor by itself grows at this compound face's rates, though it would soon cover the face, so such growth may be false. The precursor's carbon has no sink in the model's main runs, so any that stays shuts the face, and limits the growth by assumption. A lack of deposition by the precursor alone, or a window's upper end, is therefore no sign that it's stable. In the other limit, if its carbon can also become graphite with no barrier, which may be too easy, the precursor alone first goes on depositing at 200 °C in rev-vdW-DF2. Only bare C atoms and chains become graphite, so any other fragments can jam the face, and delay that by over 100 K.", "rev-vdW-DF2": 0.0, "r²SCAN+rVV10": 0.0, "optB88-vdW": 0.0, "RPBE": 0.0}, {"member": "SiH4", "note": "Any metal from the precursor by itself grows at this compound face's rates, though it would soon cover the face, so such growth may be false. The precursor's carbon has no sink in the model's main runs, so any that stays shuts the face, and limits the growth by assumption. A lack of deposition by the precursor alone, or a window's upper end, is therefore no sign that it's stable. In the other limit, if its carbon can also become graphite with no barrier, which may be too easy, the precursor alone first goes on depositing at 200 °C in rev-vdW-DF2. Only bare C atoms and chains become graphite, so any other fragments can jam the face, and delay that by over 100 K.", "rev-vdW-DF2": 0.0, "r²SCAN+rVV10": 0.0, "optB88-vdW": 0.0, "RPBE": 0.0}, {"member": "SiH4 and then H2", "note": "Any metal from the precursor by itself grows at this compound face's rates, though it would soon cover the face, so such growth may be false. The precursor's carbon has no sink in the model's main runs, so any that stays shuts the face, and limits the growth by assumption. A lack of deposition by the precursor alone, or a window's upper end, is therefore no sign that it's stable. In the other limit, if its carbon can also become graphite with no barrier, which may be too easy, the precursor alone first goes on depositing at 200 °C in rev-vdW-DF2. Only bare C atoms and chains become graphite, so any other fragments can jam the face, and delay that by over 100 K. In rev-vdW-DF2 at 350 °C a dose converts or removes nearly all of the main solid in the one layer within reach, so with a deeper reach it might go on.", "rev-vdW-DF2": 0.0, "r²SCAN+rVV10": 0.0, "optB88-vdW": 0.0, "RPBE": 0.0}, {"member": "SiHCl3 and then H2", "note": "Any metal from the precursor by itself grows at this compound face's rates, though it would soon cover the face, so such growth may be false. The precursor's carbon has no sink in the model's main runs, so any that stays shuts the face, and limits the growth by assumption. A lack of deposition by the precursor alone, or a window's upper end, is therefore no sign that it's stable. In the other limit, if its carbon can also become graphite with no barrier, which may be too easy, the precursor alone first goes on depositing at 200 °C in rev-vdW-DF2. Only bare C atoms and chains become graphite, so any other fragments can jam the face, and delay that by over 100 K.", "rev-vdW-DF2": 0.0, "r²SCAN+rVV10": 0.0, "optB88-vdW": 0.0, "RPBE": 0.0}], "agreement": {"margin": 25.0, "all methods but RPBE": {"on_each_member's_sign": {"agree": 0, "disagree": 0, "too_close_to_tell": 12}, "on_each_pair's_order": {"agree": 0, "disagree": 0, "too_close_to_tell": 66}}, "all methods": {"on_each_member's_sign": {"agree": 0, "disagree": 0, "too_close_to_tell": 12}, "on_each_pair's_order": {"agree": 0, "disagree": 0, "too_close_to_tell": 66}}, "r²SCAN+rVV10 against rev-vdW-DF2": {"on_each_member's_sign": {"agree": 0, "disagree": 0, "too_close_to_tell": 12}, "on_each_pair's_order": {"agree": 0, "disagree": 0, "too_close_to_tell": 66}, "mean_difference": 0.0, "mean_absolute_difference_as_percent_of_the_mean_size": null, "mean_absolute_difference_in_changes_between_members_as_percent_of_their_mean_size": null}, "optB88-vdW against rev-vdW-DF2": {"on_each_member's_sign": {"agree": 0, "disagree": 0, "too_close_to_tell": 12}, "on_each_pair's_order": {"agree": 0, "disagree": 0, "too_close_to_tell": 66}, "mean_difference": 0.0, "mean_absolute_difference_as_percent_of_the_mean_size": null, "mean_absolute_difference_in_changes_between_members_as_percent_of_their_mean_size": null}, "RPBE against rev-vdW-DF2": {"on_each_member's_sign": {"agree": 0, "disagree": 0, "too_close_to_tell": 12}, "on_each_pair's_order": {"agree": 0, "disagree": 0, "too_close_to_tell": 66}, "mean_difference": 0.0, "mean_absolute_difference_as_percent_of_the_mean_size": null, "mean_absolute_difference_in_changes_between_members_as_percent_of_their_mean_size": null}}}]}